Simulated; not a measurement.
{"series": "added X (14.3 per nm², or 3/2 for each (1×1) cell of the unreconstructed face), on bare ZrN(100)", "what_changes": "the halogen X", "about": "These values are gathered from the members' own records, and the series may have further members that aren't given here. A pair of members is compared in the methods that have both. The methods disagree on it if two put it in opposite orders, each by more than any stated margin, and it's otherwise too close to tell if one is within that margin. Signs are counted likewise. A percentage is null where the mean size is within the margin. Agreement between methods doesn't show that they're right.", "quantities": [{"quantity": "the mean energy of 1/2 X₂(g) → X(surface), in eV", "methods_and_checks": ["r²SCAN+rVV10, on the lowest structures that a search on learned potentials and DFT's relaxations found. A mean or a change counts from the starting surface. RPBE and rev-vdW-DF2 are single points on the r²SCAN+rVV10 structures and lattice, and of those only rev-vdW-DF2 has dispersion. The cell keeps the untreated lattice, so a modified layer can be strained. Energies have no zero-point, thermal or spin–orbit terms, and none is a barrier. These values haven't been checked against measurements."], "members": [{"member": "F", "note": "Back bonds broken in the cell: 9. Added atoms that lie beneath a neighbour: 1. Atoms other than H, N, O, S and halogens that lie over 1.2 Å from the starting places that they best match: 2 Zr (up to 3.0 Å; 1 lifted by over 1.5 Å, and at most 2.6). Its own record lists a doubt.", "r²SCAN+rVV10": -4.77, "RPBE": -4.12, "rev-vdW-DF2": -4.38}, {"member": "Cl", "note": "Back bonds broken in the cell: 10. Added atoms that lie beneath a neighbour: 5. Atoms other than H, N, O, S and halogens that lie over 1.2 Å from the starting places that they best match: 2 Zr (up to 6.4 Å; 2 lifted by over 1.5 Å, and at most 4.4). Its own record lists a doubt.", "r²SCAN+rVV10": -2.47, "RPBE": -1.89, "rev-vdW-DF2": -2.14}, {"member": "Br", "note": "Back bonds broken in the cell: 28. Added atoms that lie beneath a neighbour: 0. Atoms other than H, N, O, S and halogens that lie over 1.2 Å from the starting places that they best match: 4 Zr (up to 4.5 Å; 4 lifted by over 1.5 Å, and at most 3.8). New bonds among the surface's own atoms: 4 Zr–N. Its own record lists a doubt.", "r²SCAN+rVV10": -2.03, "RPBE": -1.43, "rev-vdW-DF2": -1.69}], "agreement": {"margin": 0.03, "all methods": {"on_each_member's_sign": {"agree": 3, "disagree": 0}, "on_each_pair's_order": {"agree": 3, "disagree": 0}}, "RPBE against r²SCAN+rVV10": {"on_each_member's_sign": {"agree": 3, "disagree": 0}, "on_each_pair's_order": {"agree": 3, "disagree": 0}, "mean_difference": 0.61, "mean_absolute_difference_as_percent_of_the_mean_size": 19.7, "mean_absolute_difference_in_changes_between_members_as_percent_of_their_mean_size": 2.6}, "rev-vdW-DF2 against r²SCAN+rVV10": {"on_each_member's_sign": {"agree": 3, "disagree": 0}, "on_each_pair's_order": {"agree": 3, "disagree": 0}, "mean_difference": 0.353, "mean_absolute_difference_as_percent_of_the_mean_size": 11.4, "mean_absolute_difference_in_changes_between_members_as_percent_of_their_mean_size": 2.2}}}, {"quantity": "the change of the work function, in eV", "methods_and_checks": ["r²SCAN+rVV10, on the lowest structures that a search on learned potentials and DFT's relaxations found. A mean or a change counts from the starting surface. RPBE and rev-vdW-DF2 are single points on the r²SCAN+rVV10 structures and lattice, and of those only rev-vdW-DF2 has dispersion. The cell keeps the untreated lattice, so a modified layer can be strained. Energies have no zero-point, thermal or spin–orbit terms, and none is a barrier. These values haven't been checked against measurements. A rebuilt layer's shift of levels depends on the structure that its search ended in, which all the methods share. In 76 such layers a second search moved it by a mean 22% (0.24 eV) in r²SCAN+rVV10, and by up to 2 eV, with a change of sign. It moved 78 plain overlayers' shifts by a mean 4%, and seven of those by 0.05 to 0.5 eV."], "members": [{"member": "F", "note": "Its own record lists a doubt.", "r²SCAN+rVV10": 3.63, "RPBE": 3.59, "rev-vdW-DF2": 3.36}, {"member": "Cl", "note": "Its own record lists a doubt.", "r²SCAN+rVV10": 2.84, "RPBE": 2.86, "rev-vdW-DF2": 2.56}, {"member": "Br", "note": "Its own record lists a doubt.", "r²SCAN+rVV10": 2.95, "RPBE": 2.95, "rev-vdW-DF2": 2.64}], "agreement": {"margin": 0.03, "all methods": {"on_each_member's_sign": {"agree": 3, "disagree": 0}, "on_each_pair's_order": {"agree": 3, "disagree": 0}}, "RPBE against r²SCAN+rVV10": {"on_each_member's_sign": {"agree": 3, "disagree": 0}, "on_each_pair's_order": {"agree": 3, "disagree": 0}, "mean_difference": -0.00667, "mean_absolute_difference_as_percent_of_the_mean_size": 0.6, "mean_absolute_difference_in_changes_between_members_as_percent_of_their_mean_size": 7.6}, "rev-vdW-DF2 against r²SCAN+rVV10": {"on_each_member's_sign": {"agree": 3, "disagree": 0}, "on_each_pair's_order": {"agree": 3, "disagree": 0}, "mean_difference": -0.287, "mean_absolute_difference_as_percent_of_the_mean_size": 9.1, "mean_absolute_difference_in_changes_between_members_as_percent_of_their_mean_size": 5.1}}}, {"quantity": "the energy to take off ZrX₄(g), in eV", "methods_and_checks": ["r²SCAN+rVV10. Each value is one local removal from the lowest structure that a search found, with ligands from within 5 Å. What stays behind was only relaxed, so a value is an upper bound, and can jump by several eV between members with the atom that was within reach and how well its hole heals. All the methods share those structures, so their agreement doesn't make such a jump a trend in etching. None has been checked against a measurement. RPBE and rev-vdW-DF2 are single points on the r²SCAN+rVV10 structures and lattice, and of those only rev-vdW-DF2 has dispersion. The cell keeps the untreated lattice, so a modified layer can be strained. Energies have no zero-point, thermal or spin–orbit terms, and none is a barrier."], "members": [{"member": "F", "note": "Bonds cut: 8 Zr–F and 5 Zr–N. It had 1 of its 4 ligands, but by the net change it left 1 of those behind, and took 4 from other atoms. Its own record lists a doubt.", "r²SCAN+rVV10": 3.83, "RPBE": 0.77, "rev-vdW-DF2": 2.95}, {"member": "Cl", "note": "Bonds cut: 4 Zr–Cl. It had 4 of its 4 ligands, but by the net change it left 1 of those behind, and took 1 from other atoms. Its own record lists a doubt.", "r²SCAN+rVV10": 1.8, "RPBE": -0.33, "rev-vdW-DF2": 1.54}, {"member": "Br", "note": "Bonds cut: 2 Zr–N and 4 Zr–Br. It had 4 of its 4 ligands already. Its own record lists a doubt.", "r²SCAN+rVV10": 6.25, "RPBE": 2.97, "rev-vdW-DF2": 5.7}], "agreement": {"margin": 0.03, "all methods": {"on_each_member's_sign": {"agree": 2, "disagree": 1}, "on_each_pair's_order": {"agree": 3, "disagree": 0}}, "RPBE against r²SCAN+rVV10": {"on_each_member's_sign": {"agree": 2, "disagree": 1}, "on_each_pair's_order": {"agree": 3, "disagree": 0}, "mean_difference": -2.82, "mean_absolute_difference_as_percent_of_the_mean_size": 71.3, "mean_absolute_difference_in_changes_between_members_as_percent_of_their_mean_size": 25.8}, "rev-vdW-DF2 against r²SCAN+rVV10": {"on_each_member's_sign": {"agree": 3, "disagree": 0}, "on_each_pair's_order": {"agree": 3, "disagree": 0}, "mean_difference": -0.563, "mean_absolute_difference_as_percent_of_the_mean_size": 14.2, "mean_absolute_difference_in_changes_between_members_as_percent_of_their_mean_size": 13.9}}}]}